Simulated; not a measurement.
{"series": "Paramagnetic pairs with Sc on a site of Ga in wurtzite GaN, at the charge +2", "what_changes": "its partner (a small v is a vacancy)", "about": "These values are gathered from the members' own records, and the series may have further members that aren't given here. A pair of members is compared in the methods that have both. The methods disagree on it if two put it in opposite orders, each by more than any stated margin, and it's otherwise too close to tell if one is within that margin. Signs are counted likewise. A percentage is null where the mean size is within the margin. Agreement between methods doesn't show that they're right.", "quantities": [{"quantity": "the principal hyperfine coupling of ⁶⁹Ga, for the shell and along the axis where it's largest in HSE06, in MHz", "methods_and_checks": ["These are calculated by DFT in VASP, in HSE06, a dielectric-dependent PBE0, r²SCAN and PBEsol, all at HSE06's static structure, with no spin–orbit coupling. Even in the hybrids, a small isotropic part can be off by tens of per cent or more for that reason, as each record's tests on radicals show. Each cell has one k-point. For the same spin density a coupling goes as 1/S. Against measured couplings, HSE06's median error in size was 7% for nuclei other than transition-metal guests' own, which passed our check, and 39% for those, which missed it: d³ and d⁵ ions were too small, and the d⁷ and d⁸ ions of Co, Ni and Cu too large."], "members": [{"member": "As_N, S = 1", "HSE06": -95.8, "DD-PBE0": -87.0, "r²SCAN": -80.4, "PBEsol": -46.0}, {"member": "Mn_Ga, S = 1", "HSE06": 29.8, "DD-PBE0": 28.6, "r²SCAN": 31.8, "PBEsol": 31.5}, {"member": "N_i, S = 1/2", "HSE06": 68.4, "DD-PBE0": 73.8, "r²SCAN": 88.0, "PBEsol": 108.0}, {"member": "v_N, S = 1/2", "note": "In PBEsol this coupling differs between the one k-point and a mesh by 11% of the larger.", "HSE06": 73.8, "DD-PBE0": 76.6, "PBEsol": 107.0}]}, {"quantity": "the principal hyperfine coupling of ¹⁴N, for the shell and along the axis where it's largest in HSE06, in MHz", "methods_and_checks": ["These are calculated by DFT in VASP, in HSE06, a dielectric-dependent PBE0, r²SCAN and PBEsol, all at HSE06's static structure, with no spin–orbit coupling. Even in the hybrids, a small isotropic part can be off by tens of per cent or more for that reason, as each record's tests on radicals show. Each cell has one k-point. For the same spin density a coupling goes as 1/S. Against measured couplings, HSE06's median error in size was 7% for nuclei other than transition-metal guests' own, which passed our check, and 39% for those, which missed it: d³ and d⁵ ions were too small, and the d⁷ and d⁸ ions of Co, Ni and Cu too large."], "members": [{"member": "As_N, S = 1", "HSE06": 8.9, "DD-PBE0": 8.45, "r²SCAN": 9.76, "PBEsol": 6.93}, {"member": "Mn_Ga, S = 1", "HSE06": -8.2, "DD-PBE0": -6.53, "r²SCAN": -4.61, "PBEsol": -3.88}, {"member": "N_i, S = 1/2", "HSE06": 55.9, "DD-PBE0": 53.2, "r²SCAN": 61.8, "PBEsol": 44.8}, {"member": "v_N, S = 1/2", "note": "In PBEsol this coupling differs between the one k-point and a mesh by 26% of the larger.", "HSE06": 9.36, "DD-PBE0": 9.29, "r²SCAN": 10.9, "PBEsol": 9.21}], "agreement": {"margin": 1.0, "all methods": {"on_each_member's_sign": {"agree": 4, "disagree": 0}, "on_each_pair's_order": {"agree": 5, "disagree": 0, "too_close_to_tell": 1}}, "DD-PBE0 against HSE06": {"on_each_member's_sign": {"agree": 4, "disagree": 0}, "on_each_pair's_order": {"agree": 5, "disagree": 0, "too_close_to_tell": 1}, "mean_difference": -0.387, "mean_absolute_difference_as_percent_of_the_mean_size": 5.9, "mean_absolute_difference_in_changes_between_members_as_percent_of_their_mean_size": 7.0}, "r²SCAN against HSE06": {"on_each_member's_sign": {"agree": 4, "disagree": 0}, "on_each_pair's_order": {"agree": 5, "disagree": 0, "too_close_to_tell": 1}, "mean_difference": 2.97, "mean_absolute_difference_as_percent_of_the_mean_size": 14.4, "mean_absolute_difference_in_changes_between_members_as_percent_of_their_mean_size": 8.9}, "PBEsol against HSE06": {"on_each_member's_sign": {"agree": 4, "disagree": 0}, "on_each_pair's_order": {"agree": 5, "disagree": 0, "too_close_to_tell": 1}, "mean_difference": -2.23, "mean_absolute_difference_as_percent_of_the_mean_size": 21.3, "mean_absolute_difference_in_changes_between_members_as_percent_of_their_mean_size": 24.9}}}]}